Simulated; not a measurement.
{"property": "nucleation of a metal on a surface: a small cluster, flat against heaped", "metal": "Bi", "atoms": 2, "substrate": "Mo(110), with half a layer of O in threefold hollows (2×1)", "series": ["Bi clusters on Mo(110), with half a layer of O in threefold hollows (2×1), by the number of atoms", "Clusters of 2 atoms on Mo(110), with half a layer of O in threefold hollows (2×1), by the metal", "Clusters of 2 Bi atoms, by the substrate"], "slab": "The slab was cut from the bulk crystal, with 4 atomic layers. The lowest 2 are held at the bulk's places. Its cell has 72 atoms. The pattern of O is borrowed from W(110).", "method": "Plane-wave PAW DFT, with a dipole correction, a 3×3 k-mesh and 0.15 eV of Gaussian smearing, from which the energies are extrapolated to none. r²SCAN+rVV10 (cutoff 570 eV) chose the structures. RPBE (510 eV) and PBEsol (510 eV) relaxed those again wherever they give a value, with no wider search. All are on r²SCAN+rVV10's lattice. In the DFT code each final energy had a search for lower electronic states with collinear spins, which doesn't try every magnetic order. There is no spin–orbit, zero-point or thermal term, and no vibrations were calculated. The free atom is in each method's lowest state, which needn't be the real atom's.", "search": "The learned potentials PET-MAD-S v1.6.0 and PET-OMat-S v1.0.0 (with D3) and a third one relaxed 350 random, grown and altered starts, and any that split or came within 4.3 Å of its periodic image was dropped. r²SCAN+rVV10 at 450 eV on a 2×2 k-mesh shifted off Γ began to relax 7 of their low structures, and went on with 5, of which 2 had the full settings. A potential also chose some of the relaxations' steps, but every structure here ends on DFT's own forces (at most 0.06 eV/Å, or 0.08 in the other relaxed methods).", "definitions": "A cluster is heaped if an atom sits on top of others, or stands over 1.2 Å above one and clearly further from the slab, so an upright one counts. Any other is called flat, and can be tilted, puckered or even three-dimensional. Either may be a saddle. One under which a bond of the slab has parted counts apart, as reacted. Reactions, alloying and defects weren't searched for. But for their difference, the energies are of the lower of flat and heaped, and a positive binding is a gain.", "known_errors": "This method missed our own marks against measurements. In r²SCAN+rVV10, dimers' binding on metals had a median error of 47% (0.09 eV; always guessing the measured median gives 34%), too strong in 6 of 14, with the right sign in 10 of 11 changes over 0.1 eV. Lone atoms' binding, nearly all on metals, had a median error of 26% (0.53 eV; always guessing the measured median gives 15%), too strong in 21 of 26, with the right sign in 48 of 62 changes over 0.1 eV. Whether the flat cluster of six is the lower gave the observed wetting in 50 of 59 pairs, and wrongly said 'wets' in 9 and 'does not wet' in 0, while guessing that metals alone are wetted gets 50. No nitride, silica or passivated face was among these. A search of twice the effort from another seed, on 25 random pairs of this sort, ended over 0.1 eV lower for 8 of 129 structures and as much higher for 1 (by at most 1.2 eV, or 11% of that one's binding against free atoms). It found 6 forms that the first hadn't, and missed 3. With a denser mesh (and a metal one layer thicker) or a wider sheet, the binding per atom of 12 clusters of four against free atoms moved by at most 0.09 eV (2%). Heaped less flat moved by at most 0.11 eV (10% of its mean size), but for one case whose new search missed the lowest heap, by 2.0 eV.", "energies_eV": {"binding per atom, against lone adatoms": {"r²SCAN+rVV10": -0.03, "RPBE": -0.02, "PBEsol": -0.02}, "binding of the last atom, against a lone adatom": {"r²SCAN+rVV10": -0.06, "RPBE": -0.04, "PBEsol": -0.03}, "binding per atom, against free atoms": {"r²SCAN+rVV10": 2.88, "RPBE": 2.22, "PBEsol": 3.25}}, "agreement_on_the_sign": {"binding per atom, against lone adatoms": "too close to tell, as a value is within 0.04 eV of zero"}, "forms_not_found": {"heaped": "Of the heaped structures that r²SCAN+rVV10 followed, 1 became flat."}, "structures_in_r²SCAN+rVV10": {"surface_cell_ang": [[10.89, 0.0], [-3.63, 10.27]], "flat": {"shape": "a line", "raised_atoms": 0, "distances_between_neighbours_ang": [3.03], "each_atom's_nearest_in_the_slab_ang": ["Mo 2.84, Mo 2.91, Mo 3.04, O 3.13, O 3.19", "Mo 2.91, Mo 2.92, Mo 2.94, O 3.08, O 3.28"], "heights_over_the_clean_slab's_highest_atom_but_H_ang": [1.34, 1.29], "largest_move_of_a_slab_atom_but_H_ang": 0.21, "bader_charge_e": 0.16, "atoms'_Hirshfeld_moments_muB": [0.0, 0.0], "moment_of_the_cell_muB": 0.0, "work_function_eV": 4.72, "binding_within_the_cluster_lifted_off_and_frozen_eV": 1.85, "binding_of_that_frozen_cluster_to_the_slab_eV": 3.91, "distance_to_its_periodic_image_ang": 7.9, "atoms_from_its_middle_ang": ["Bi 0.53 -1.42 0.02", "Bi -0.53 1.42 -0.02"], "nearest_slab_atoms_ang": ["Mo 1.83 -2.15 -2.39", "Mo -1.78 0.28 -2.39", "Mo -0.85 -2.28 -2.38", "Mo -0.01 2.96 -2.45", "Mo 0.91 0.40 -2.38", "O -3.32 1.24 -1.33", "O 3.37 -1.34 -1.29", "O -2.38 -1.38 -1.29", "O 2.49 1.26 -1.28", "O 1.47 3.82 -1.29"]}}, "lone_adatom": {"binding_against_the_free_atom_eV": {"r²SCAN+rVV10": 2.92, "RPBE": 2.24, "PBEsol": 3.27}, "in_r²SCAN+rVV10": {"each_atom's_nearest_in_the_slab_ang": ["Mo 2.80, Mo 2.86, Mo 2.92, O 2.97"], "heights_over_the_clean_slab's_highest_atom_but_H_ang": [1.17], "largest_move_of_a_slab_atom_but_H_ang": 0.16, "bader_charge_e": 0.09, "atoms'_Hirshfeld_moments_muB": [0.0], "moment_of_the_cell_muB": 0.0, "work_function_eV": 4.92}}, "free_atom's_unpaired_electrons": {"r²SCAN+rVV10": 3.0, "RPBE": 3.0, "PBEsol": 3.0}, "clean_slab_in_r²SCAN+rVV10": {"work_function_eV": 5.16}, "run_times": ["relaxations with a learned potential, and not DFT, 4 runs (73 to 74 atoms): 1 to 9 s each on one shared H100.", "search for a cluster's structures on the learned potential PET-MAD-S v1.6.0, 2 runs (73 to 74 atoms): 116 to 167 s each on 8 vCPUs (AMD EPYC, Intel Xeon).", "search for a cluster's structures on the learned potential PET-OMat-S v1.0.0, 2 runs (73 to 74 atoms): 362 to 548 s each on 8 vCPUs (AMD EPYC, Intel Xeon).", "r²SCAN+rVV10 points of a first look at a cluster, in the DFT code, 2 runs (73 to 74 atoms): 10 to 11 s each on one H100.", "r²SCAN+rVV10 points of a first look at a cluster (first steps chosen on PET-MAD-S v1.6.0, corrected to them), in the DFT code, 3 runs (73 to 74 atoms): 18 to 21 s each on one H100.", "r²SCAN+rVV10 points of a first look at a cluster (first steps chosen on PET-OMat-S v1.0.0, corrected to them), in the DFT code, 7 runs (73 to 74 atoms): 17 to 18 s each on one H100.", "r²SCAN+rVV10 points that relax a cluster (first steps chosen on PET-OMat-S v1.0.0, corrected to them), in the DFT code, 5 runs (73 to 74 atoms): 26 to 56 s each on one H100.", "r²SCAN+rVV10 points that relax a cluster, with the search for lower states (first steps chosen on PET-OMat-S v1.0.0, corrected to them), in the DFT code (74 atoms): 67 s on one H100.", "r²SCAN+rVV10 points that relax a cluster, with the search for lower states (first steps chosen on PET-MAD-S v1.6.0, corrected to them), in the DFT code, 2 runs (73 to 74 atoms): 53 to 135 s each on one H100.", "RPBE points that relax a cluster, with the search for lower states (first steps chosen on PET-MAD-S v1.6.0, corrected to them), in the DFT code, 2 runs (73 to 74 atoms): 32 to 61 s each on one H100.", "PBEsol points that relax a cluster, with the search for lower states (first steps chosen on PET-MAD-S v1.6.0, corrected to them), in the DFT code, 2 runs (73 to 74 atoms): 31 to 36 s each on one H100.", "r²SCAN+rVV10 single points of a cluster lifted off its slab, with the search for lower states, in the DFT code (2 atoms): 10 s on one H100.", "r²SCAN+rVV10 relaxation of a clean slab (72 atoms): 692 s on 16 vCPUs (AMD EPYC).", "test of whether clusters break a slab's bonds, on the learned potential PET-MAD-S v1.6.0 (76 atoms): 106 s on 4 vCPUs (Intel Xeon).", "test of whether clusters break a slab's bonds, on the learned potential PET-OMat-S v1.0.0 (76 atoms): 183 s on 4 vCPUs (Intel Xeon).", "drawing of a cluster's random starts, 14 runs (73 to 78 atoms): 2 to 4 s each on 4 vCPUs (AMD EPYC, Intel Xeon).", "RPBE relaxation of a clean slab, 2 runs (72 atoms): 84 to 401 s each on 16 vCPUs (AMD EPYC).", "PBEsol relaxation of a clean slab, 2 runs (72 atoms): 57 to 295 s each on 16 vCPUs (AMD EPYC).", "r²SCAN+rVV10 single point of a clean slab, with the search for lower states, in the DFT code (72 atoms): 1,004 s on 16 vCPUs (Intel Xeon).", "r²SCAN+rVV10 states of a free atom in the DFT code (1 atoms): 66 s on 8 vCPUs (AMD EPYC).", "RPBE single point of a clean slab, with the search for lower states, in the DFT code (72 atoms): 368 s on 16 vCPUs (AMD EPYC).", "RPBE states of a free atom in the DFT code (1 atoms): 24 s on 8 vCPUs (AMD EPYC).", "PBEsol single point of a clean slab, with the search for lower states, in the DFT code (72 atoms): 280 s on 16 vCPUs (AMD EPYC).", "PBEsol states of a free atom in the DFT code (1 atoms): 16 s on 8 vCPUs (AMD EPYC)."]}